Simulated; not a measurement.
{"series": "Co in place of W at the dislocations of W", "what_changes": "the dislocation", "about": "These values are gathered from the members' own records, and the series may have further members that aren't given here. A pair of members is compared in the methods that have both. The methods disagree on it if two put it in opposite orders, each by more than any stated margin, and it's otherwise too close to tell if one is within that margin. Signs are counted likewise. A percentage is null where the mean size is within the margin. Agreement between methods doesn't show that they're right.", "quantities": [{"quantity": "the binding energy at the best place found, in eV (positive for attraction)", "methods_and_checks": ["Plane-wave PAW DFT, on periodic arrays of dislocations 1 to 4 nm apart. PBEsol relaxed the structures, or RPBE those of Fe, Co and Ni, and the other methods are single points. This kind of calculation narrowly missed its check against measurements. r²SCAN gave 9 of 13 bindings within a factor of 1.5 (median error 18%), while H in Al, N in Fe, O in Ta and Ag in Al were 36 to 70% too weak. Differences between like cases had 13 of 16 signs right, but a median error of 53%, where 50% was allowed. That covers only the hosts Al, Fe, Ni, Cu, Ag, Ta and W."], "members": [{"member": "1/2⟨111⟩ 71° mixed dislocation", "note": "Its record lists doubts.", "PBEsol": 1.61, "r²SCAN": 1.27, "RPBE": 1.34}, {"member": "1/2⟨111⟩ edge dislocation", "PBEsol": 1.81, "r²SCAN": 1.48, "RPBE": 1.56}, {"member": "1/2⟨111⟩ screw dislocation", "note": "Its record lists doubts.", "PBEsol": 0.89, "r²SCAN": 0.5, "RPBE": 0.7}, {"member": "⟨100⟩ edge dislocation", "PBEsol": 2.53, "r²SCAN": 2.11, "RPBE": 2.2}], "agreement": {"margin": 0.03, "all methods": {"on_each_member's_sign": {"agree": 4, "disagree": 0}, "on_each_pair's_order": {"agree": 6, "disagree": 0}}, "r²SCAN against PBEsol": {"on_each_member's_sign": {"agree": 4, "disagree": 0}, "on_each_pair's_order": {"agree": 6, "disagree": 0}, "mean_difference": -0.37, "mean_absolute_difference_as_percent_of_the_mean_size": 21.6, "mean_absolute_difference_in_changes_between_members_as_percent_of_their_mean_size": 6.2}, "RPBE against PBEsol": {"on_each_member's_sign": {"agree": 4, "disagree": 0}, "on_each_pair's_order": {"agree": 6, "disagree": 0}, "mean_difference": -0.26, "mean_absolute_difference_as_percent_of_the_mean_size": 15.2, "mean_absolute_difference_in_changes_between_members_as_percent_of_their_mean_size": 8.6}}}]}